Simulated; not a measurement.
{"formula": "Cu3Cr8SnS16", "space_group": "R3m", "property": "Bader charges", "method": {"name": "r²SCAN, with Bader's analysis of the density", "program": "our DFT code", "known_error": "In our tests on over 100 crystals, our DFT code's and VASP's mean charges of an element differed by 0.01 e in the median, and by about 0.3 e at most, in perchlorates, where our DFT code's match a calculation with all the electrons."}, "notes": ["Sites are numbered by element in the order of the structure's list, and are given only where an element's atoms differ by 0.05 e or more.", "A Bader charge is not an oxidation state: in a salt it's usually smaller, and in an alloy it also counts how the atoms share the space.", "Our own script averages the atoms' charges, and gives any maximum of the density on a bond between two like atoms of a non-metal or metalloid to those atoms.", "Electrons between the atoms, as in an electride, count as an atom's unless the density has a maximum there.", "The values leave out spin–orbit coupling.", "The remaining notes are on the crystal's structure and ground state.", "Without a U, r²SCAN can turn an insulating sulfide or selenide with moments into a metal, as r²SCAN did GaV₄S₈ in our tests, though most such metals had no gap in HSE06 either.", "r²SCAN can give a metal moments that are too large, or that the real one lacks, and can choose the wrong order."], "caution": "The crystal's structure or ground state is in some doubt; see the notes after the results.", "structure": {"cell": {"a": 7.069, "c": 34.46}, "sites": [["Cu", "3a", 0, 0, 0], ["Cu", "3a", 0, 0, 0.1247], ["Cu", "3a", 0, 0, 0.5008], ["Cr", "3a", 0, 0, 0.3168], ["Cr", "3a", 0, 0, 0.8108], ["Cr", "9b", 0.1618, 0.8382, 0.8926], ["Cr", "9b", 0.1627, 0.8373, 0.3982], ["Sn", "3a", 0, 0, 0.6256], ["S", "3a", 0, 0, 0.1909], ["S", "3a", 0, 0, 0.4349], ["S", "3a", 0, 0, 0.6955], ["S", "3a", 0, 0, 0.9323], ["S", "9b", 0.1481, 0.8519, 0.2682], ["S", "9b", 0.1572, 0.8428, 0.7697], ["S", "9b", 0.1772, 0.8228, 0.0233], ["S", "9b", 0.1774, 0.8226, 0.5208]], "relaxed_in": "r²SCAN", "starting_structure": "a guess, made by putting other elements into another crystal's structure, and relaxing or resizing it with learned potentials"}, "values": {"mean_charges_e": {"Cu": 0.62, "Cr": 1.4, "Sn": 1.58, "S": -0.91}, "charges_of_unlike_sites_e": {"S1": -0.89, "S2": -0.88, "S3": -0.92, "S4": -0.96, "S5": -0.93, "S6": -0.9, "S7": -0.93, "S8": -0.9}, "mean_basin_volumes_Å3": {"Cu": 13.9, "Cr": 9.6, "Sn": 18.4, "S": 22.5}}, "ground_state": {"method": "r²SCAN", "program": "our DFT code", "energy_above_hull_meV_per_atom": 0, "magnetic_order": "ferromagnetic", "kind_of_order_is_decided_in_this_method": false}, "notes_on_the_results": {"notes": ["The remaining notes are on the crystal's structure and ground state.", "The magnetic order is undecided, since the lowest states are too close to rank with confidence."]}, "run_times": {"this_property": ["Our DFT code, r²SCAN single point with Bader charges (28 atoms, 196 k-points, spin-polarised): 2.3 min on 16 vCPUs (AMD EPYC)."]}}